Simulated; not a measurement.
{"material": "Fd-3m LiZn(100) on P-4m2 CdZnTe₂(100) [zincblende (110)]", "family": "metals on semiconductors and insulators", "design": {"substrate": "CdZnTe2", "film": "LiZn", "fit": 1}, "method": "One abrupt interface between two stoichiometric slabs in vacuum, at 0 K, with the film strained to the substrate. Indices are on the axes of each space group's standard setting. Each crystal was relaxed beforehand in r²SCAN+rVV10 in VASP. The learned potential PET-MAD ranked its faces and endings, and with D3 chose the arrangement, and but for magnetic metals and some other magnets set the film's thinning and inner displacements and each slab's far face, which DFT holds as they are. r²SCAN+rVV10 in our DFT code (PAW, 480 eV, dipole correction) relaxed up to 6 Å on each side of the interface, and the same atoms of each slab alone, for up to three pairs of endings. The values are those of the pair with the highest work of separation less the cost of its two cuts, which is the potential's less what the bare slabs gain in DFT. Band edges are those of the unstrained bulk crystals in HSE06, plus any spin–orbit shift from r²SCAN in VASP, lined up by the atoms' potentials in each slab's middle, and followed to the interface along any field there.", "check_against_measurements": {"summary": "The barriers were compared with published measurements on 249 pairs, whatever face was measured and with a pair's two barriers related by its measured gap, and were 0.45 eV off for electrons and 0.53 for holes (root mean square), with the largest misses on wide gaps. Their differences between two substrates under one metal beat predicting none, though for electrons only narrowly without the gaps of over 5 eV, but those between two metals on one substrate didn't: they were 0.44 eV off against 0.38, though 70% of those measured at 0.2 eV or more had the right sign. The works were compared with those of 62 pairs, mostly from liquid drops on ceramics or glass and then raised by 28% (the median by which the solid metals' calculated surface energies exceed their liquids' measured surface tensions), and were 0.76 J/m² too high on average, most of all on nitrides, SiC and diamond, and their differences were worse than predicting none (1.04 against 0.54 J/m²). The dipole is unchecked. Where two metals' barriers were calculated to differ by 0.65 eV or more, the measured difference was typically a third of that, so a ranking of metals is the calculation's, and may not hold in real contacts. The 25 electron barriers that were calculated at 0.6 eV or less, with 1.5 eV or more for holes, were 0.5 eV too low on average. About a fifth of the library was added after this comparison: most of its magnets, ordered alloys and semimetals, every crystal of over 24 atoms, and those with Pr, Nd or a noble gas. Eleven electron barriers with those metals, seven of them Cr's, were then 0.77 eV off, or 0.43 without Cr on BN, which was 2.2 eV too low. Three more were stopped unfinished.", "properties": {"electron barrier": {"bar": "missed, with an error in a change of substrate of 0.63 eV, against a bar of 0.40 and 1.31 for predicting no change", "least_change_taken_as_resolved": "0.65 eV"}, "hole barrier": {"bar": "missed, with an error in a change of substrate of 0.80 eV, against a bar of 0.40 and 1.71 for predicting no change", "least_change_taken_as_resolved": "0.8 eV"}}, "failed": {"a barrier's change between two metals on one substrate": "an error of 0.44 eV, against a bar of 0.40 and 0.38 for predicting no change", "work of separation": "an error in a change of 1.04 J/m², against a bar of 0.45 and 0.54 for predicting no change"}}, "known_limit": "Against measurements of liquid metals on crystals with a gap, this method's works of separation did worse than predicting no change. They are those of ideal, clean faces, and can be many times the measured ones, above all on diamond, SiC and nitrides.", "warnings": ["Under this face, CdZnTe₂'s ordered cell has planes with unlike shares of Cd and Zn, where a random alloy's are alike. So its bare levels and the values belong to this ordering and ending, and needn't be the alloy's.", "CdZnTe₂ is a small ordered cell, which stands for a crystal whose mixed atoms are usually disordered. Its gap and band edges may differ from a random one's by a few tenths of an eV.", "Nothing tests how far the two crystals would react in time, or whether this interface could be grown. Other faces, endings or oxygen contents can give very different values."], "substrate": {"formula": "CdZnTe2", "space_group": "P-4m2", "lattice_lengths_A": [4.431, 4.431, 6.381], "face": "(100)", "cells_in_the_ending": 1, "outer_planes_before_relaxing": "CdTe, ZnTe at 2.2 Å", "on_the_relaxed_bare_face": "each element's outermost atom lies at a depth of 0.0 Å for Te, 0.7 Å for Cd and 2.3 Å for Zn", "hse06_gap_eV": 1.53, "r2scan_rvv10_gap_without_spin_orbit_coupling_eV": 1.36, "spin_orbit_coupling_included": true, "bare_ionisation_energy_eV": 5.32, "bare_electron_affinity_eV": 3.79}, "film": {"formula": "LiZn", "space_group": "Fd-3m", "lattice_lengths_A": [6.076, 6.076, 6.076], "face": "(100)", "cells_in_the_ending": 1, "outer_planes_before_relaxing": "LiZn, LiZn at 1.5 Å", "on_the_relaxed_bare_face": "each element's outermost atom lies at a depth of 0.0 Å for Li and 0.5 Å for Zn", "note": "The lattice lengths are the unstrained crystal's, and the bare levels the strained film's.", "bare_work_function_eV": 3.36}, "fit": "3 cells of LiZn(100) on 2 of CdZnTe₂(100), with [011] along [010], in 56.5 Å² and 88 atoms; the film is strained by +3.1% and −1.0% in the plane and −0.8% along its normal", "values": {"electron_barrier_eV": 0.41, "hole_barrier_eV": 1.12, "work_of_separation_J_per_m2": 0.9, "shortest_distance_across_A": 2.57, "interface_dipole_eV": -0.84}, "standard_errors": {"work_of_separation_J_per_m2": 0.03, "electron_barrier_eV": 0.02, "hole_barrier_eV": 0.02, "interface_dipole_eV": 0.03, "shortest_distance_across_A": 0.07}, "definitions": {"electron_barrier_eV": "The substrate's conduction edge less the Fermi level.", "hole_barrier_eV": "The Fermi level less the substrate's valence edge.", "work_of_separation_J_per_m2": "The energy to part the interface into two relaxed slabs, with the film still strained.", "shortest_distance_across_A": "The shortest distance between an atom of the substrate and one of the film.", "interface_dipole_eV": "How far joining raises the film's levels against the substrate's, from where a common vacuum level puts them.", "standard_errors": "Rough allowances for tied endings, a field in a slab, charge in r²SCAN's bands or a semimetal's gap on the k-mesh. They aren't statistical, and leave out the method's own error."}, "search": ["the learned potential PET-MAD, with D3's dispersion, relaxed 32 placings of 2 pairs of endings, and has a work of separation of 1.03 J/m² for this one", "CdZnTe₂ ends, before relaxing and in one cell of its face, in CdTe, ZnTe at 2.2 Å", "LiZn ends, before relaxing and in one cell of its face, in LiZn, LiZn at 1.5 Å", "CdZnTe₂'s indices are on its ordered cell's axes, and its (100) is the (110) face of its parent zincblende"], "other_endings": ["in the same DFT with CdZnTe₂ ending in ZnTe, CdTe at 2.2 Å, which ranks 0.05 J/m² behind: electron barrier 0.37 eV, hole barrier 1.16 eV, dipole −0.90 eV and work of separation 0.84 J/m², with a bare ionisation energy of 5.42 eV for CdZnTe₂ and Zn–Zn nearest across (its joined cell's furthest atom, of Zn, moved 1.03 Å)", "another pair of endings ties with the first, in this ranking or in the potential's alone, so its values could have come first"], "bonding": "shortest distance across 2.57 Å (Zn–Cd, the film's atom first); contacts within 1.17 times their covalent radii and 0.7 Å of both atoms' shortest: Zn–Cd 7.1 per nm² at 2.57–3.05 Å, Li–Te 5.3 per nm² at 2.70–3.03 Å, Li–Cd 7.1 per nm² at 2.75–2.86 Å, Zn–Te 7.1 per nm² at 2.95–3.02 Å", "structure": {"cell_A": [[4.431, 0.0, 0.0], [0.0, 12.761, 0.0], [0.0, 0.0, 46.08]], "symbols": "Zn Te Cd Te Zn Te Cd Te Zn Te Cd Te Zn Te Cd Te Zn Te Cd Te Zn Te Cd Te Zn Te Cd Te Zn Te Cd Te Zn Te Cd Te Zn Te Cd Te Li Zn Li Zn Li Zn Li Zn Li Zn Li Zn Li Zn Li Zn Li Zn Li Zn Li Zn Li Zn Li Zn Li Zn Li Zn Li Zn Li Zn Li Zn Li Zn Li Zn Li Zn Li Zn Li Zn Li Zn", "substrate_atoms": 40, "positions_from_the_learned_potential_A": [[2.21, 2.78, 7.46], [4.43, 1.64, 6.67], [0.0, 0.09, 9.01], [2.21, 4.72, 9.18], [2.22, 3.19, 11.34], [0.0, 1.73, 11.34], [0.0, 0.0, 13.55], [2.22, 4.65, 13.55], [2.22, 3.19, 15.77], [0.0, 1.73, 15.77], [0.0, 0.0, 17.98], [2.22, 4.65, 17.98], [2.22, 3.19, 20.2], [0.0, 1.73, 20.2], [0.01, 0.14, 22.49], [2.23, 4.57, 22.46], [2.23, 3.23, 24.75], [0.02, 1.72, 24.87], [0.03, 12.58, 27.05], [2.24, 5.08, 26.79], [2.21, 9.16, 7.46], [4.43, 8.03, 6.67], [0.0, 6.47, 9.01], [2.21, 11.1, 9.18], [2.22, 9.57, 11.34], [0.0, 8.11, 11.34], [0.0, 6.38, 13.55], [2.22, 11.03, 13.55], [2.22, 9.57, 15.77], [0.0, 8.11, 15.77], [0.0, 6.38, 17.98], [2.22, 11.03, 17.98], [2.22, 9.57, 20.2], [0.0, 8.11, 20.2], [0.01, 6.25, 22.29], [2.23, 11.16, 22.36], [2.24, 9.51, 24.35], [0.03, 8.09, 24.41], [0.02, 7.27, 27.06], [2.24, 10.43, 26.87], [0.03, 11.91, 39.41], [2.24, 9.78, 38.98], [0.03, 9.79, 37.61], [2.25, 11.91, 37.69], [2.25, 9.78, 36.1], [0.03, 11.91, 36.19], [2.25, 11.91, 34.7], [0.03, 9.78, 34.69], [0.03, 11.83, 33.21], [2.24, 9.74, 33.14], [0.03, 9.63, 31.59], [2.25, 11.92, 31.77], [2.24, 9.93, 30.19], [0.03, 11.86, 30.36], [2.25, 12.33, 28.79], [0.03, 9.79, 28.74], [0.03, 7.66, 39.41], [2.24, 5.53, 38.98], [0.03, 5.53, 37.61], [2.25, 7.66, 37.69], [2.25, 5.53, 36.1], [0.03, 7.66, 36.19], [2.25, 7.66, 34.7], [0.03, 5.53, 34.69], [0.04, 7.64, 33.15], [2.25, 5.62, 33.19], [0.03, 5.56, 31.63], [2.25, 7.63, 31.52], [2.25, 5.42, 30.05], [0.03, 7.53, 29.97], [2.24, 7.91, 28.52], [0.03, 5.08, 28.71], [0.03, 3.41, 39.41], [2.24, 1.28, 38.98], [0.03, 1.28, 37.61], [2.25, 3.4, 37.69], [2.25, 1.28, 36.1], [0.03, 3.4, 36.19], [2.25, 3.4, 34.7], [0.03, 1.28, 34.69], [0.03, 3.43, 33.22], [2.25, 1.28, 33.29], [0.03, 1.23, 31.9], [2.24, 3.5, 31.83], [2.25, 1.39, 30.57], [0.02, 3.32, 30.42], [2.25, 2.92, 28.41], [0.03, 1.27, 29.2]], "relaxed_positions_A": [[2.21, 2.78, 7.46], [4.43, 1.64, 6.67], [0.0, 0.09, 9.01], [2.21, 4.72, 9.18], [2.22, 3.19, 11.34], [0.0, 1.73, 11.34], [0.0, 0.0, 13.55], [2.22, 4.65, 13.55], [2.22, 3.19, 15.77], [0.0, 1.73, 15.77], [0.0, 0.0, 17.98], [2.22, 4.65, 17.98], [2.22, 3.19, 20.2], [0.0, 1.73, 20.2], [0.01, 0.11, 22.48], [2.22, 4.56, 22.43], [2.23, 3.21, 24.74], [0.01, 1.7, 24.8], [0.03, 12.61, 27.03], [2.24, 5.08, 26.7], [2.21, 9.16, 7.46], [4.43, 8.03, 6.67], [0.0, 6.47, 9.01], [2.21, 11.1, 9.18], [2.22, 9.57, 11.34], [0.0, 8.11, 11.34], [0.0, 6.38, 13.55], [2.22, 11.03, 13.55], [2.22, 9.57, 15.77], [0.0, 8.11, 15.77], [0.0, 6.38, 17.98], [2.22, 11.03, 17.98], [2.22, 9.57, 20.2], [0.0, 8.11, 20.2], [0.01, 6.24, 22.31], [2.22, 11.15, 22.33], [2.23, 9.49, 24.34], [0.02, 8.07, 24.42], [0.02, 7.28, 27.1], [2.24, 10.48, 26.82], [0.03, 11.94, 39.55], [2.24, 9.81, 39.12], [0.03, 9.81, 37.75], [2.24, 11.94, 37.82], [2.24, 9.81, 36.24], [0.03, 11.94, 36.33], [2.24, 11.94, 34.83], [0.03, 9.81, 34.82], [0.03, 11.83, 33.28], [2.24, 9.76, 33.19], [0.03, 9.59, 31.65], [2.24, 12.0, 31.84], [2.24, 9.96, 30.34], [0.03, 11.87, 30.41], [2.24, 12.31, 28.82], [0.03, 9.84, 28.77], [0.03, 7.69, 39.55], [2.24, 5.56, 39.12], [0.03, 5.56, 37.75], [2.24, 7.68, 37.82], [2.24, 5.56, 36.24], [0.03, 7.68, 36.33], [2.24, 7.68, 34.83], [0.03, 5.56, 34.82], [0.03, 7.65, 33.28], [2.24, 5.64, 33.27], [0.03, 5.58, 31.72], [2.24, 7.64, 31.59], [2.24, 5.41, 30.14], [0.03, 7.51, 29.98], [2.24, 8.01, 28.57], [0.03, 5.02, 28.66], [0.03, 3.43, 39.55], [2.24, 1.3, 39.12], [0.03, 1.3, 37.75], [2.24, 3.43, 37.82], [2.24, 1.3, 36.24], [0.03, 3.43, 36.33], [2.24, 3.43, 34.83], [0.03, 1.3, 34.82], [0.03, 3.45, 33.29], [2.24, 1.31, 33.34], [0.03, 1.24, 31.94], [2.24, 3.52, 31.94], [2.24, 1.46, 30.6], [0.03, 3.33, 30.45], [2.24, 2.93, 28.35], [0.03, 1.3, 29.16]], "largest_force_eV_per_A": 0.024}, "run_times": ["structure search with the learned potential PET-MAD and D3 (88 atoms): 173 s on 16 vCPUs (Intel Xeon).", "r²SCAN+rVV10 potentials and edges of a bulk crystal in our DFT code (4 atoms): 5 s on 16 vCPUs (AMD EPYC).", "HSE06 band edges of a bulk crystal in our DFT code (4 atoms): 8 s on 16 vCPUs (AMD EPYC).", "r²SCAN+rVV10 relaxation of a slab in our DFT code, 5 runs (40 to 88 atoms): 34 to 309 s each on 16 vCPUs (AMD EPYC, Intel Xeon).", "r²SCAN+rVV10 single point of a slab in our DFT code, 5 runs (40 to 88 atoms): 36 to 323 s each on 16 vCPUs (Intel Xeon)."]}